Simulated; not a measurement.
{"formula": "Sc2IrPd3Sn4", "space_group": "P-4m2", "property": "Bader charges", "method": {"name": "r²SCAN, with Bader's analysis of the density", "program": "our DFT code", "known_error": "In our tests on over 100 crystals, our DFT code's and VASP's mean charges of an element differed by 0.01 e in the median, and by about 0.3 e at most, in perchlorates, where our DFT code's match a calculation with all the electrons."}, "notes": ["Sites are numbered by element in the order of the structure's list, and are given only where an element's atoms differ by 0.05 e or more.", "A Bader charge is not an oxidation state: in a salt it's usually smaller, and in an alloy it also counts how the atoms share the space.", "Our own script averages the atoms' charges, and gives any maximum of the density on a bond between two like atoms of a non-metal or metalloid to those atoms.", "Electrons between the atoms, as in an electride, count as an atom's unless the density has a maximum there.", "The values leave out spin–orbit coupling."], "caution": "The crystal's structure or ground state is in some doubt; see the notes after the results.", "structure": {"cell": {"a": 4.232, "c": 11.572}, "sites": [["Sc", "2g", 0, 0.5, 0.2029], ["Pd", "1a", 0, 0, 0], ["Pd", "2g", 0, 0.5, 0.6425], ["Ir", "1b", 0.5, 0.5, 0], ["Sn", "1c", 0.5, 0.5, 0.5], ["Sn", "1d", 0, 0, 0.5], ["Sn", "2g", 0, 0.5, 0.8616]], "relaxed_in": "r²SCAN", "starting_structure": "a guess, made by putting other elements into a known structure and scaling its cell"}, "values": {"mean_charges_e": {"Sc": 1.6, "Ir": -1.27, "Pd": -0.93, "Sn": 0.21}, "charges_of_unlike_sites_e": {"Pd1": -0.7, "Pd2": -1.04, "Sn1": 0.37, "Sn2": 0.38, "Sn3": 0.05}, "mean_basin_volumes_Å3": {"Sc": 13.7, "Pd": 23.3, "Ir": 23.3, "Sn": 21.7}}, "ground_state": {"method": "r²SCAN", "program": "our DFT code", "energy_above_hull_meV_per_atom": 240, "magnetic_order": "none"}, "notes_on_the_results": {"notes": ["The remaining notes are on the crystal's structure and ground state.", "The crystal's relaxation moved far from the starting structure."]}, "run_times": {"this_property": ["Our DFT code, r²SCAN single point with Bader charges (10 atoms, 432 k-points): 67 s on 4 vCPUs (Intel Xeon)."]}}